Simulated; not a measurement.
{"formula": "Y2WO3(SeO3)3", "space_group": "P-1", "property": "band gap", "method": {"name": "HSE06, without phonons or spin–orbit coupling, but for the values that name the coupling", "program": "dft"}, "notes": ["The change that spin–orbit coupling makes to the gap is from HSE06 made self-consistent with it.", "Coordinates of k are in the reciprocal axes of the conventional cell."], "values": {"band_gap_eV": 4.76, "gap_type": "indirect", "valence_top_at": "zone-boundary point k = (0, 0.5, 0.5)", "conduction_bottom_at": "zone-boundary point k = (0.5, 0.5, 0.5)", "least_direct_gap_eV": 4.82, "least_direct_gap_at": "zone-boundary point k = (0.5, 0.5, 0.5)", "band_gap_with_spin_orbit_eV": 4.72, "least_direct_gap_with_spin_orbit_eV": 4.78}, "structure": {"cell": {"a": 6.518, "b": 7.101, "c": 10.737, "alpha": 84.99, "beta": 73.38, "gamma": 86.36}, "sites": [["Y", "2i", 0.2062, 0.1824, 0.1668], ["Y", "2i", 0.2681, 0.3615, 0.4918], ["W", "2i", 0.2765, 0.1043, 0.7929], ["Se", "2i", 0.2025, 0.6603, 0.2167], ["Se", "2i", 0.2105, 0.8588, 0.5071], ["Se", "2i", 0.3416, 0.6346, 0.8574], ["O", "2i", 0.0412, 0.1918, 0.3927], ["O", "2i", 0.0571, 0.8728, 0.1965], ["O", "2i", 0.0818, 0.6007, 0.3819], ["O", "2i", 0.1006, 0.4998, 0.1485], ["O", "2i", 0.1773, 0.8286, 0.8196], ["O", "2i", 0.2144, 0.1648, 0.9552], ["O", "2i", 0.2807, 0.0372, 0.5849], ["O", "2i", 0.3079, 0.3256, 0.7001], ["O", "2i", 0.3572, 0.6624, 0.5414], ["O", "2i", 0.4275, 0.3483, 0.2703], ["O", "2i", 0.4473, 0.7258, 0.9626], ["O", "2i", 0.452, 0.9778, 0.2328]], "relaxed_in": "r²SCAN", "starting_structure": "a guess, made by putting other elements into another crystal's structure, and relaxing or resizing it with learned potentials"}, "ground_state": {"method": "r²SCAN", "program": "dft", "energy_above_hull_meV_per_atom": 0, "band_gap_eV": 3.77, "band_gap_with_spin_orbit_eV": 3.73, "magnetic_order": "none"}, "notes_on_the_results": {"on_the_method": {"known_error": "In our tests on 35 oxides of early transition metals to which it gave over 4 eV, HSE06's gap was always wider than the measured one, mostly an edge of absorption, by 1.0 eV on average."}}, "run_times": {"this_property": ["HSE06 single point with band energies, 2 runs (36 atoms, 12 k-points): 28 s (bands at 2 k-points) and 44 s (bands at 6 k-points) on 16 vCPUs (AMD EPYC).", "HSE06+SOC single point with band energies (36 atoms, 12 k-points, bands at 2 k-points): 2.5 min on 32 vCPUs (AMD EPYC).", "Together these used 98 vCPU-minutes."]}}